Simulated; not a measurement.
{"series": "Vacancies, alone or with a guest, diffusing along the coincidence interface of B20 CoSi(001) with Ti-terminated TiN(111)", "what_changes": "the moving element", "about": "These values are gathered from the members' own records, and the series may have further members that aren't given here. A pair of members is compared in the methods that have both. The methods disagree on it if two put it in opposite orders, each by more than any stated margin, and it's otherwise too close to tell if one is within that margin. Signs are counted likewise. A percentage is null where the mean size is within the margin. Agreement between methods doesn't show that they're right.", "quantities": [{"quantity": "migration barrier in the easiest direction, in eV", "methods_and_checks": ["r²SCAN forms and saddles in the DFT code, from a learned potential's search, with the other methods as single points on those structures, scaled to their own lattices. They're at 0 K, with one defect in a small periodic cell. Each migration barrier counts from the lowest state in its own cell, so an interface that binds the mover can have a higher one than the crystal and still carry more. A migration barrier leaves out the cost of forming the defect. Antisites weren't sought beside a guest, while one of the host's own defects stands for any small group that was found with that atom less or more. Guests weren't tried inside the liner or cap. This sort missed its lab check, of activation energies along wires' interfaces. Differences between liners or caps were off by 0.39 eV, or 128% of their measured size. Real liners and caps are often amorphous, and ours are crystals."], "members": [{"member": "the Si vacancy", "note": "For the Si vacancy, at the interface: in r²SCAN, the cell without the defect is magnetic, which may be an artefact. For the Si vacancy, at the interface: the final single point at its lowest form is magnetic, which lowers it by 0.36 eV in r²SCAN, and it wasn't relaxed in that state. For the Si vacancy, at the interface: the final single point at its highest point along [100] is magnetic, which lowers it by 0.47 eV in r²SCAN, and it wasn't relaxed in that state. r²SCAN gives CoSi moments here that are probably that functional's error, and which have moved its values at such interfaces by up to about 30%. So the other methods are the better guide.", "r²SCAN": 1.61, "PBEsol": 1.56, "RPBE": 1.39}, {"member": "Cl in place of Co, with one Co vacancy", "note": "At the interface its lowest form is Si on Co and an empty site of Si, which in r²SCAN is 0.11 eV under the lowest listed one with no antisite. For Cl in place of Co, with one Co vacancy, at the interface: in this narrow cell it can travel through its periodic image, by a closed row of displaced atoms or by leaving a part of itself behind, which is no lone defect's route. Such forms, and the hops whose proposed paths do so, were set aside. For Cl in place of Co, with one Co vacancy, at the interface: its lowest form has an atom on another element's site, and might come apart. Such forms weren't sought systematically, so other cells may have one that was missed. In r²SCAN, at the relaxations' settings, it lies 0.10 eV under the lowest relaxed form with none, from which its barriers would be that much lower. The relaxed hops of its routes don't pass that form, so its barriers assume equilibrium between the forms, and leaving it may take more. For Cl in place of Co, with one Co vacancy, at the interface: its route along [100] passes a form with an atom on another element's site, and such routes weren't sought systematically. For Cl in place of Co, with one Co vacancy, at the interface: in r²SCAN, the cell without the defect is magnetic, which may be an artefact. For Cl in place of Co, with one Co vacancy, at the interface: the final single point at its lowest form is magnetic, which lowers it by 0.14 eV in r²SCAN, and it wasn't relaxed in that state. For Cl in place of Co, with one Co vacancy, at the interface: the final single point at its highest point along [100] is magnetic, which lowers it by 0.23 eV in r²SCAN, and it wasn't relaxed in that state. r²SCAN gives CoSi moments here that are probably that functional's error, and which have moved its values at such interfaces by up to about 30%. So the other methods are the better guide. At the interface a lone Co vacancy's lowest route passes through antisites in r²SCAN. Those weren't sought systematically beside the guest, so the guest's barrier may be too high, and its values don't compare with that vacancy's.", "r²SCAN": 4.15, "PBEsol": 3.87, "RPBE": 3.8}, {"member": "Cl in place of Si, with one Si vacancy", "note": "For Cl in place of Si, with one Si vacancy, at the interface: in r²SCAN, the cell without the defect is magnetic, which may be an artefact. For Cl in place of Si, with one Si vacancy, at the interface: the final single point at its lowest form is magnetic, which lowers it by 0.41 eV in r²SCAN, and it wasn't relaxed in that state. For Cl in place of Si, with one Si vacancy, at the interface: the final single point at its highest point along [100] is magnetic, which lowers it by 0.46 eV in r²SCAN, and it wasn't relaxed in that state. r²SCAN gives CoSi moments here that are probably that functional's error, and which have moved its values at such interfaces by up to about 30%. So the other methods are the better guide.", "r²SCAN": 3.65, "PBEsol": 3.57, "RPBE": 3.15}, {"member": "the Co vacancy", "note": "For the Co vacancy, at the interface: in r²SCAN, the cell without the defect is magnetic, which may be an artefact. For the Co vacancy, at the interface: the final single point at its lowest form is magnetic, which lowers it by 0.21 eV in r²SCAN, and it wasn't relaxed in that state. For the Co vacancy, at the interface: the final single point at its highest point along [100] is magnetic, which lowers it by 0.25 eV in r²SCAN, and it wasn't relaxed in that state. r²SCAN gives CoSi moments here that are probably that functional's error, and which have moved its values at such interfaces by up to about 30%. So the other methods are the better guide.", "r²SCAN": 2.77, "PBEsol": 2.83, "RPBE": 2.49}], "agreement": {"margin": 0.05, "all methods": {"on_each_member's_sign": {"agree": 4, "disagree": 0}, "on_each_pair's_order": {"agree": 6, "disagree": 0}}, "PBEsol against r²SCAN": {"on_each_member's_sign": {"agree": 4, "disagree": 0}, "on_each_pair's_order": {"agree": 6, "disagree": 0}, "mean_difference": -0.0875, "mean_absolute_difference_as_percent_of_the_mean_size": 3.9, "mean_absolute_difference_in_changes_between_members_as_percent_of_their_mean_size": 12.4}, "RPBE against r²SCAN": {"on_each_member's_sign": {"agree": 4, "disagree": 0}, "on_each_pair's_order": {"agree": 6, "disagree": 0}, "mean_difference": -0.338, "mean_absolute_difference_as_percent_of_the_mean_size": 11.1, "mean_absolute_difference_in_changes_between_members_as_percent_of_their_mean_size": 10.7}}}, {"quantity": "segregation energy of the lowest state, in eV (negative where it's bound)", "methods_and_checks": [{"for": ["the Si vacancy", "Cl in place of Si, with one Si vacancy", "the Co vacancy"], "about": "r²SCAN forms and saddles in the DFT code, from a learned potential's search, with the other methods as single points on those structures, scaled to their own lattices. They're at 0 K, with one defect in a small periodic cell. Each migration barrier counts from the lowest state in its own cell, so an interface that binds the mover can have a higher one than the crystal and still carry more. A migration barrier leaves out the cost of forming the defect. Antisites weren't sought beside a guest, while one of the host's own defects stands for any small group that was found with that atom less or more. Guests weren't tried inside the liner or cap. This sort missed its lab check, of activation energies along wires' interfaces. Differences between liners or caps were off by 0.39 eV, or 128% of their measured size. Real liners and caps are often amorphous, and ours are crystals. "}, {"for": ["Cl in place of Co, with one Co vacancy"], "about": "r²SCAN forms and saddles in the DFT code, from a learned potential's search, with the other methods as single points on those structures, scaled to their own lattices. They're at 0 K, with one defect in a small periodic cell. Each migration barrier counts from the lowest state in its own cell, so an interface that binds the mover can have a higher one than the crystal and still carry more. A migration barrier leaves out the cost of forming the defect. Antisites weren't sought beside a guest, while one of the host's own defects stands for any small group that was found with that atom less or more. Guests weren't tried inside the liner or cap. This sort missed its lab check, of activation energies along wires' interfaces. Differences between liners or caps were off by 0.39 eV, or 128% of their measured size. Real liners and caps are often amorphous, and ours are crystals. The perfect crystal's energy, from which a segregation energy counts, is corrected to a cell of 432 sites, by r²SCAN's change there, in every method. "}], "members": [{"member": "the Si vacancy", "note": "For the Si vacancy, at the interface: in r²SCAN, the cell without the defect is magnetic, which may be an artefact. For the Si vacancy, at the interface: the final single point at its lowest form is magnetic, which lowers it by 0.36 eV in r²SCAN, and it wasn't relaxed in that state. For the Si vacancy, at the interface: the final single point at its highest point along [100] is magnetic, which lowers it by 0.47 eV in r²SCAN, and it wasn't relaxed in that state. For the Si vacancy, in the perfect crystal: the final single point at its lowest form is magnetic, which lowers it by 0.19 eV in r²SCAN, and it wasn't relaxed in that state. For the Si vacancy, in the perfect crystal: the final single point at its highest point in any direction is magnetic, which lowers it by 0.16 eV in r²SCAN, and it wasn't relaxed in that state. r²SCAN gives CoSi moments here that are probably that functional's error, and which have moved its values at such interfaces by up to about 30%. So the other methods are the better guide.", "r²SCAN": -0.91, "PBEsol": -1.05, "RPBE": -0.8}, {"member": "Cl in place of Co, with one Co vacancy", "note": "At the interface its lowest form is Si on Co and an empty site of Si, which in r²SCAN is 0.11 eV under the lowest listed one with no antisite. For Cl in place of Co, with one Co vacancy, at the interface: in this narrow cell it can travel through its periodic image, by a closed row of displaced atoms or by leaving a part of itself behind, which is no lone defect's route. Such forms, and the hops whose proposed paths do so, were set aside. For Cl in place of Co, with one Co vacancy, at the interface: its lowest form has an atom on another element's site, and might come apart. Such forms weren't sought systematically, so other cells may have one that was missed. In r²SCAN, at the relaxations' settings, it lies 0.10 eV under the lowest relaxed form with none, from which its barriers would be that much lower. The relaxed hops of its routes don't pass that form, so its barriers assume equilibrium between the forms, and leaving it may take more. For Cl in place of Co, with one Co vacancy, at the interface: its route along [100] passes a form with an atom on another element's site, and such routes weren't sought systematically. For Cl in place of Co, with one Co vacancy, at the interface: in r²SCAN, the cell without the defect is magnetic, which may be an artefact. For Cl in place of Co, with one Co vacancy, at the interface: the final single point at its lowest form is magnetic, which lowers it by 0.14 eV in r²SCAN, and it wasn't relaxed in that state. For Cl in place of Co, with one Co vacancy, at the interface: the final single point at its highest point along [100] is magnetic, which lowers it by 0.23 eV in r²SCAN, and it wasn't relaxed in that state. For Cl in place of Co, with one Co vacancy, in the perfect crystal: its route in any direction passes a form with an atom on another element's site, and such routes weren't sought systematically. r²SCAN gives CoSi moments here that are probably that functional's error, and which have moved its values at such interfaces by up to about 30%. So the other methods are the better guide. At the interface a lone Co vacancy's lowest route passes through antisites in r²SCAN. Those weren't sought systematically beside the guest, so the guest's barrier may be too high, and its values don't compare with that vacancy's.", "r²SCAN": -3.83, "PBEsol": -3.62, "RPBE": -3.52}, {"member": "Cl in place of Si, with one Si vacancy", "note": "For Cl in place of Si, with one Si vacancy, at the interface: in r²SCAN, the cell without the defect is magnetic, which may be an artefact. For Cl in place of Si, with one Si vacancy, at the interface: the final single point at its lowest form is magnetic, which lowers it by 0.41 eV in r²SCAN, and it wasn't relaxed in that state. For Cl in place of Si, with one Si vacancy, at the interface: the final single point at its highest point along [100] is magnetic, which lowers it by 0.46 eV in r²SCAN, and it wasn't relaxed in that state. For Cl in place of Si, with one Si vacancy, in the perfect crystal: the final single point at its lowest form is magnetic, which lowers it by 0.20 eV in r²SCAN, and it wasn't relaxed in that state. For Cl in place of Si, with one Si vacancy, in the perfect crystal: the final single point at its highest point in any direction is magnetic, which lowers it by 0.10 eV in r²SCAN, and it wasn't relaxed in that state. r²SCAN gives CoSi moments here that are probably that functional's error, and which have moved its values at such interfaces by up to about 30%. So the other methods are the better guide.", "r²SCAN": -3.67, "PBEsol": -3.42, "RPBE": -3.06}, {"member": "the Co vacancy", "note": "For the Co vacancy, at the interface: in r²SCAN, the cell without the defect is magnetic, which may be an artefact. For the Co vacancy, at the interface: the final single point at its lowest form is magnetic, which lowers it by 0.21 eV in r²SCAN, and it wasn't relaxed in that state. For the Co vacancy, at the interface: the final single point at its highest point along [100] is magnetic, which lowers it by 0.25 eV in r²SCAN, and it wasn't relaxed in that state. For the Co vacancy, in the perfect crystal: the final single point at its highest point in any direction may be in another electronic state than the one that was relaxed, or differ by its mesh. Its largest force is 0.56 eV/Å. r²SCAN gives CoSi moments here that are probably that functional's error, and which have moved its values at such interfaces by up to about 30%. So the other methods are the better guide.", "r²SCAN": -0.26, "PBEsol": -0.22, "RPBE": -0.21}], "agreement": {"margin": 0.05, "all methods": {"on_each_member's_sign": {"agree": 4, "disagree": 0}, "on_each_pair's_order": {"agree": 6, "disagree": 0}}, "PBEsol against r²SCAN": {"on_each_member's_sign": {"agree": 4, "disagree": 0}, "on_each_pair's_order": {"agree": 6, "disagree": 0}, "mean_difference": 0.09, "mean_absolute_difference_as_percent_of_the_mean_size": 7.4, "mean_absolute_difference_in_changes_between_members_as_percent_of_their_mean_size": 9.9}, "RPBE against r²SCAN": {"on_each_member's_sign": {"agree": 4, "disagree": 0}, "on_each_pair's_order": {"agree": 6, "disagree": 0}, "mean_difference": 0.27, "mean_absolute_difference_as_percent_of_the_mean_size": 12.5, "mean_absolute_difference_in_changes_between_members_as_percent_of_their_mean_size": 14.0}}}, {"quantity": "migration barrier in the easiest direction less the perfect crystal's, in eV", "methods_and_checks": ["r²SCAN forms and saddles in the DFT code, from a learned potential's search, with the other methods as single points on those structures, scaled to their own lattices. They're at 0 K, with one defect in a small periodic cell. Each migration barrier counts from the lowest state in its own cell, so an interface that binds the mover can have a higher one than the crystal and still carry more. A migration barrier leaves out the cost of forming the defect. Antisites weren't sought beside a guest, while one of the host's own defects stands for any small group that was found with that atom less or more. Guests weren't tried inside the liner or cap. This sort missed its lab check, of activation energies along wires' interfaces. Differences between liners or caps were off by 0.39 eV, or 128% of their measured size. Real liners and caps are often amorphous, and ours are crystals."], "members": [{"member": "the Si vacancy", "note": "For the Si vacancy, at the interface: in r²SCAN, the cell without the defect is magnetic, which may be an artefact. For the Si vacancy, at the interface: the final single point at its lowest form is magnetic, which lowers it by 0.36 eV in r²SCAN, and it wasn't relaxed in that state. For the Si vacancy, at the interface: the final single point at its highest point along [100] is magnetic, which lowers it by 0.47 eV in r²SCAN, and it wasn't relaxed in that state. For the Si vacancy, in the perfect crystal: the final single point at its lowest form is magnetic, which lowers it by 0.19 eV in r²SCAN, and it wasn't relaxed in that state. For the Si vacancy, in the perfect crystal: the final single point at its highest point in any direction is magnetic, which lowers it by 0.16 eV in r²SCAN, and it wasn't relaxed in that state. r²SCAN gives CoSi moments here that are probably that functional's error, and which have moved its values at such interfaces by up to about 30%. So the other methods are the better guide.", "r²SCAN": 0.53, "PBEsol": 0.52, "RPBE": 0.47}, {"member": "Cl in place of Co, with one Co vacancy", "note": "At the interface its lowest form is Si on Co and an empty site of Si, which in r²SCAN is 0.11 eV under the lowest listed one with no antisite. For Cl in place of Co, with one Co vacancy, at the interface: in this narrow cell it can travel through its periodic image, by a closed row of displaced atoms or by leaving a part of itself behind, which is no lone defect's route. Such forms, and the hops whose proposed paths do so, were set aside. For Cl in place of Co, with one Co vacancy, at the interface: its lowest form has an atom on another element's site, and might come apart. Such forms weren't sought systematically, so other cells may have one that was missed. In r²SCAN, at the relaxations' settings, it lies 0.10 eV under the lowest relaxed form with none, from which its barriers would be that much lower. The relaxed hops of its routes don't pass that form, so its barriers assume equilibrium between the forms, and leaving it may take more. For Cl in place of Co, with one Co vacancy, at the interface: its route along [100] passes a form with an atom on another element's site, and such routes weren't sought systematically. For Cl in place of Co, with one Co vacancy, at the interface: in r²SCAN, the cell without the defect is magnetic, which may be an artefact. For Cl in place of Co, with one Co vacancy, at the interface: the final single point at its lowest form is magnetic, which lowers it by 0.14 eV in r²SCAN, and it wasn't relaxed in that state. For Cl in place of Co, with one Co vacancy, at the interface: the final single point at its highest point along [100] is magnetic, which lowers it by 0.23 eV in r²SCAN, and it wasn't relaxed in that state. For Cl in place of Co, with one Co vacancy, in the perfect crystal: its route in any direction passes a form with an atom on another element's site, and such routes weren't sought systematically. r²SCAN gives CoSi moments here that are probably that functional's error, and which have moved its values at such interfaces by up to about 30%. So the other methods are the better guide. At the interface a lone Co vacancy's lowest route passes through antisites in r²SCAN. Those weren't sought systematically beside the guest, so the guest's barrier may be too high, and its values don't compare with that vacancy's.", "r²SCAN": 0.86, "PBEsol": 0.6, "RPBE": 0.75}, {"member": "Cl in place of Si, with one Si vacancy", "note": "For Cl in place of Si, with one Si vacancy, at the interface: in r²SCAN, the cell without the defect is magnetic, which may be an artefact. For Cl in place of Si, with one Si vacancy, at the interface: the final single point at its lowest form is magnetic, which lowers it by 0.41 eV in r²SCAN, and it wasn't relaxed in that state. For Cl in place of Si, with one Si vacancy, at the interface: the final single point at its highest point along [100] is magnetic, which lowers it by 0.46 eV in r²SCAN, and it wasn't relaxed in that state. For Cl in place of Si, with one Si vacancy, in the perfect crystal: the final single point at its lowest form is magnetic, which lowers it by 0.20 eV in r²SCAN, and it wasn't relaxed in that state. For Cl in place of Si, with one Si vacancy, in the perfect crystal: the final single point at its highest point in any direction is magnetic, which lowers it by 0.10 eV in r²SCAN, and it wasn't relaxed in that state. r²SCAN gives CoSi moments here that are probably that functional's error, and which have moved its values at such interfaces by up to about 30%. So the other methods are the better guide.", "r²SCAN": 1.65, "PBEsol": 1.79, "RPBE": 1.43}, {"member": "the Co vacancy", "note": "For the Co vacancy, at the interface: in r²SCAN, the cell without the defect is magnetic, which may be an artefact. For the Co vacancy, at the interface: the final single point at its lowest form is magnetic, which lowers it by 0.21 eV in r²SCAN, and it wasn't relaxed in that state. For the Co vacancy, at the interface: the final single point at its highest point along [100] is magnetic, which lowers it by 0.25 eV in r²SCAN, and it wasn't relaxed in that state. For the Co vacancy, in the perfect crystal: the final single point at its highest point in any direction may be in another electronic state than the one that was relaxed, or differ by its mesh. Its largest force is 0.56 eV/Å. r²SCAN gives CoSi moments here that are probably that functional's error, and which have moved its values at such interfaces by up to about 30%. So the other methods are the better guide.", "r²SCAN": -0.62, "PBEsol": -0.47, "RPBE": -0.53}], "agreement": {"margin": 0.05, "all methods": {"on_each_member's_sign": {"agree": 4, "disagree": 0}, "on_each_pair's_order": {"agree": 6, "disagree": 0}}, "PBEsol against r²SCAN": {"on_each_member's_sign": {"agree": 4, "disagree": 0}, "on_each_pair's_order": {"agree": 6, "disagree": 0}, "mean_difference": 0.005, "mean_absolute_difference_as_percent_of_the_mean_size": 15.3, "mean_absolute_difference_in_changes_between_members_as_percent_of_their_mean_size": 19.3}, "RPBE against r²SCAN": {"on_each_member's_sign": {"agree": 4, "disagree": 0}, "on_each_pair's_order": {"agree": 6, "disagree": 0}, "mean_difference": -0.075, "mean_absolute_difference_as_percent_of_the_mean_size": 13.1, "mean_absolute_difference_in_changes_between_members_as_percent_of_their_mean_size": 13.7}}}, {"quantity": "activation energy of that mover's dilute flux in the easiest direction less the perfect crystal's, in eV (with the segregation energy counted)", "methods_and_checks": [{"for": ["the Si vacancy", "Cl in place of Si, with one Si vacancy", "the Co vacancy"], "about": "r²SCAN forms and saddles in the DFT code, from a learned potential's search, with the other methods as single points on those structures, scaled to their own lattices. They're at 0 K, with one defect in a small periodic cell. Each migration barrier counts from the lowest state in its own cell, so an interface that binds the mover can have a higher one than the crystal and still carry more. A migration barrier leaves out the cost of forming the defect. Antisites weren't sought beside a guest, while one of the host's own defects stands for any small group that was found with that atom less or more. Guests weren't tried inside the liner or cap. This sort missed its lab check, of activation energies along wires' interfaces. Differences between liners or caps were off by 0.39 eV, or 128% of their measured size. Real liners and caps are often amorphous, and ours are crystals. "}, {"for": ["Cl in place of Co, with one Co vacancy"], "about": "r²SCAN forms and saddles in the DFT code, from a learned potential's search, with the other methods as single points on those structures, scaled to their own lattices. They're at 0 K, with one defect in a small periodic cell. Each migration barrier counts from the lowest state in its own cell, so an interface that binds the mover can have a higher one than the crystal and still carry more. A migration barrier leaves out the cost of forming the defect. Antisites weren't sought beside a guest, while one of the host's own defects stands for any small group that was found with that atom less or more. Guests weren't tried inside the liner or cap. This sort missed its lab check, of activation energies along wires' interfaces. Differences between liners or caps were off by 0.39 eV, or 128% of their measured size. Real liners and caps are often amorphous, and ours are crystals. The perfect crystal's energy, from which a segregation energy counts, is corrected to a cell of 432 sites, by r²SCAN's change there, in every method. "}], "members": [{"member": "the Si vacancy", "note": "For the Si vacancy, at the interface: in r²SCAN, the cell without the defect is magnetic, which may be an artefact. For the Si vacancy, at the interface: the final single point at its lowest form is magnetic, which lowers it by 0.36 eV in r²SCAN, and it wasn't relaxed in that state. For the Si vacancy, at the interface: the final single point at its highest point along [100] is magnetic, which lowers it by 0.47 eV in r²SCAN, and it wasn't relaxed in that state. For the Si vacancy, in the perfect crystal: the final single point at its lowest form is magnetic, which lowers it by 0.19 eV in r²SCAN, and it wasn't relaxed in that state. For the Si vacancy, in the perfect crystal: the final single point at its highest point in any direction is magnetic, which lowers it by 0.16 eV in r²SCAN, and it wasn't relaxed in that state. r²SCAN gives CoSi moments here that are probably that functional's error, and which have moved its values at such interfaces by up to about 30%. So the other methods are the better guide.", "r²SCAN": -0.38, "PBEsol": -0.53, "RPBE": -0.33}, {"member": "Cl in place of Co, with one Co vacancy", "note": "At the interface its lowest form is Si on Co and an empty site of Si, which in r²SCAN is 0.11 eV under the lowest listed one with no antisite. For Cl in place of Co, with one Co vacancy, at the interface: in this narrow cell it can travel through its periodic image, by a closed row of displaced atoms or by leaving a part of itself behind, which is no lone defect's route. Such forms, and the hops whose proposed paths do so, were set aside. For Cl in place of Co, with one Co vacancy, at the interface: its lowest form has an atom on another element's site, and might come apart. Such forms weren't sought systematically, so other cells may have one that was missed. In r²SCAN, at the relaxations' settings, it lies 0.10 eV under the lowest relaxed form with none, from which its barriers would be that much lower. The relaxed hops of its routes don't pass that form, so its barriers assume equilibrium between the forms, and leaving it may take more. For Cl in place of Co, with one Co vacancy, at the interface: its route along [100] passes a form with an atom on another element's site, and such routes weren't sought systematically. For Cl in place of Co, with one Co vacancy, at the interface: in r²SCAN, the cell without the defect is magnetic, which may be an artefact. For Cl in place of Co, with one Co vacancy, at the interface: the final single point at its lowest form is magnetic, which lowers it by 0.14 eV in r²SCAN, and it wasn't relaxed in that state. For Cl in place of Co, with one Co vacancy, at the interface: the final single point at its highest point along [100] is magnetic, which lowers it by 0.23 eV in r²SCAN, and it wasn't relaxed in that state. For Cl in place of Co, with one Co vacancy, in the perfect crystal: its route in any direction passes a form with an atom on another element's site, and such routes weren't sought systematically. r²SCAN gives CoSi moments here that are probably that functional's error, and which have moved its values at such interfaces by up to about 30%. So the other methods are the better guide. At the interface a lone Co vacancy's lowest route passes through antisites in r²SCAN. Those weren't sought systematically beside the guest, so the guest's barrier may be too high, and its values don't compare with that vacancy's.", "r²SCAN": -2.97, "PBEsol": -3.02, "RPBE": -2.77}, {"member": "Cl in place of Si, with one Si vacancy", "note": "For Cl in place of Si, with one Si vacancy, at the interface: in r²SCAN, the cell without the defect is magnetic, which may be an artefact. For Cl in place of Si, with one Si vacancy, at the interface: the final single point at its lowest form is magnetic, which lowers it by 0.41 eV in r²SCAN, and it wasn't relaxed in that state. For Cl in place of Si, with one Si vacancy, at the interface: the final single point at its highest point along [100] is magnetic, which lowers it by 0.46 eV in r²SCAN, and it wasn't relaxed in that state. For Cl in place of Si, with one Si vacancy, in the perfect crystal: the final single point at its lowest form is magnetic, which lowers it by 0.20 eV in r²SCAN, and it wasn't relaxed in that state. For Cl in place of Si, with one Si vacancy, in the perfect crystal: the final single point at its highest point in any direction is magnetic, which lowers it by 0.10 eV in r²SCAN, and it wasn't relaxed in that state. r²SCAN gives CoSi moments here that are probably that functional's error, and which have moved its values at such interfaces by up to about 30%. So the other methods are the better guide.", "r²SCAN": -2.02, "PBEsol": -1.63, "RPBE": -1.62}, {"member": "the Co vacancy", "note": "For the Co vacancy, at the interface: in r²SCAN, the cell without the defect is magnetic, which may be an artefact. For the Co vacancy, at the interface: the final single point at its lowest form is magnetic, which lowers it by 0.21 eV in r²SCAN, and it wasn't relaxed in that state. For the Co vacancy, at the interface: the final single point at its highest point along [100] is magnetic, which lowers it by 0.25 eV in r²SCAN, and it wasn't relaxed in that state. For the Co vacancy, in the perfect crystal: the final single point at its highest point in any direction may be in another electronic state than the one that was relaxed, or differ by its mesh. Its largest force is 0.56 eV/Å. r²SCAN gives CoSi moments here that are probably that functional's error, and which have moved its values at such interfaces by up to about 30%. So the other methods are the better guide.", "r²SCAN": -0.89, "PBEsol": -0.7, "RPBE": -0.73}], "agreement": {"margin": 0.05, "all methods": {"on_each_member's_sign": {"agree": 4, "disagree": 0}, "on_each_pair's_order": {"agree": 6, "disagree": 0}}, "PBEsol against r²SCAN": {"on_each_member's_sign": {"agree": 4, "disagree": 0}, "on_each_pair's_order": {"agree": 6, "disagree": 0}, "mean_difference": 0.095, "mean_absolute_difference_as_percent_of_the_mean_size": 12.5, "mean_absolute_difference_in_changes_between_members_as_percent_of_their_mean_size": 20.9}, "RPBE against r²SCAN": {"on_each_member's_sign": {"agree": 4, "disagree": 0}, "on_each_pair's_order": {"agree": 6, "disagree": 0}, "mean_difference": 0.203, "mean_absolute_difference_as_percent_of_the_mean_size": 12.9, "mean_absolute_difference_in_changes_between_members_as_percent_of_their_mean_size": 12.2}}}]}